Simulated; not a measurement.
{"reaction": "WF6 + Si(OH)(OSiH3)3 → W(OSi(OSiH3)3)F5 + HF", "site": "Si(OH)(OSiH3)3 stands for a lone silanol. The surface is silica.", "what": "Exchange. It breaks W–F and H–O, and makes W–O and H–F.", "about": "In area-selective deposition, unwanted growth often starts at a few sites or flaws of the surface that should stay bare. This is one first reaction at such a site, of a precursor, a fragment of one, an inhibitor, a co-reactant or a by-product. The second reactant is a small molecule that stands for one site of a surface, and its other groups only cap the bonds that would go on into the solid. It's free in the gas, so it lacks the solid's stiffness, crowding and neighbouring sites, and a cap that bends round and binds can set a value or a trend. Each molecule is taken as a monomer, though some dimerise, as many of Al's do. The entropies and rates are those of two free molecules, so they don't give a chance of sticking to a surface. The reaction was listed by rule, so the same pair may react faster in another way, and its molecules may never have been made. A complex may be held by a cap, and needn't be the lowest. Formulas show which atoms were joined at the start, and no multiple bonds.", "method": {"program": "PySCF 2.15.1, in Gaussian basis sets with density fitting. Elements beyond Kr have scalar-relativistic core potentials, and lighter ones no relativity.", "search": "The learned potential OrbMol-v2 searched each molecule's shapes, conformers and spins. It sought the path from random guesses with the bonds half made, and by drawing the free molecules together, and followed each saddle down on both sides. Isomers of one complex are taken to interconvert freely.", "structures": "The lowest few forms of each molecule and the lowest path's saddles were relaxed in ωB97X-D3(BJ), in def2-TZVP with def2-SVP on C and H. So were that path's intermediates, and the reactants' complex and the deepest one where the potential binds them by over 34 kJ/mol, in one whole spin. That functional also gave the harmonic vibrations (by finite differences), the dipoles, the Mayer bond orders and the Hirshfeld charges, whose free atoms are spherical, spin-restricted Hartree–Fock ones.", "energies": "Single points on those structures in def2-TZVPD, with no counterpoise correction. ωB97M-V is the main method, and each molecule has the spin that is lowest in it. Open shells are unrestricted, and so is a singlet saddle, pair's complex or molecule with a partly filled d shell, where ωB97X-D3(BJ) finds that lower. Those states were tested for stability only in that functional, from which the others start. The d⁰ molecules of Cr, Ru and Os were tested too, unless a doubt says otherwise, but are taken as open shells only where all four functionals prefer that by 8 kJ/mol or more, since exact exchange favours it. Other singlet molecules are restricted and untested. r²SCAN has no exact exchange, and usually puts barriers too low. Spin–orbit coupling is left out, but for the levels of free O, OH and halogen atoms, which are from separate first-order PBE0 runs in our DFT code.", "thermal_terms": "Ideal gases at 1 bar, of rigid rotors with unscaled harmonic vibrations, each in one conformer. The entropy of modes under about 100 cm⁻¹ is damped by Grimme's formula. All the methods share these terms.", "rates": "Transition-state theory from the free reactants over each saddle, with Eckart's tunnelling. That is in series with their meeting, as hard spheres 5 Å across, and with the products' parting, by detailed balance with such a meeting (or for a single product, with its falling apart at kT/h). They're forward rates, in the limit of high pressure, with any complex in a steady state. An error of 10 kJ/mol changes one eightfold at 300 °C. The shared entropies' error can be tenfold too, and isn't in the spread."}, "known_errors": ["Against measurements on small molecules, ωB97M-V missed three of our five marks. Its reaction enthalpies are off by 7 kJ/mol on average (8%) in 27 cases with no transition metal, which passed, and by 20 (24%) in 14 with one, which missed. Its 16 rates of abstraction are off threefold on average, which passed. Its 12 other rates are off twentyfold, and their changes between like cases by 106%, which missed. The worst are its only two of transition metals: Ti(NMe2)4 with NH3 is ten million times too slow, for no known reason, and Fe(CO)4 with H2, which changes spin, 20,000 times too fast. Its 20 activation energies are off by 7 kJ/mol (42%), which missed. In that order CCSD(T), which lacks that Ti case, is off by 6%, 16%, elevenfold, eightfold and 21%. Four more cases have no calculated rate. Nearly all the rates are of silanes and germanes, and none is of Mo, W, Ru, Rh or Ir, nor of an exchange between centres, a silylation, an addition to an oxo or a transfer of O.", "In 47 random cases with a rate, most of them small, a separate search from other random starts gave one over ten times higher in 1 (2%), by 300,000 times, and over ten times lower in 2.", "DFT refines only the potential's lowest saddle for a stage, unless that fails. ", "No site's model was checked against a measurement on a surface. So a small difference between two sites may be chance."], "molecules": {"WF6": {"spin": "singlet", "reacting_bonds": ["W–F 1.84 Å, order 1.09"], "charges_e": ["W +0.99"], "dipole_D": 0.0, "symmetry_number": 24}, "Si(OH)(OSiH3)3": {"spin": "singlet", "reacting_bonds": ["H–O 0.96 Å, order 0.93"], "dipole_D": 0.85, "symmetry_number": 1}, "W(OSi(OSiH3)3)F5": {"spin": "singlet", "reacting_bonds": ["W–O 1.82 Å, order 1.27"], "charges_e": ["W +0.97"], "dipole_D": 3.04, "symmetry_number": 1}, "HF": {"spin": "singlet", "reacting_bonds": ["H–F 0.93 Å, order 0.97"], "dipole_D": 1.9, "symmetry_number": 1}}, "reaction_enthalpy_at_298_K_kJ_mol": {"ωB97M-V": -13.3, "PW6B95-D3(BJ)": -23.6, "PBE0-D3(BJ)": -17.1, "r²SCAN-D4": -7.0, "range": "16.6 kJ/mol, 109% of their mean size", "signs": "agree"}, "of_which_zero_point_kJ_mol": -4.5, "reaction_entropy_at_298_K_J_mol_K": -36.1, "ωB97M-V_reaction_free_energy_at_1_bar_kJ_mol": {"100 °C": 0.8, "200 °C": 5.1, "300 °C": 9.5, "400 °C": 13.8}, "paths": [{"whole_spin": "singlet", "tries": 200, "path": "The lowest found. A lower one may exist.", "stages": [{"saddle_between": "the reactants' complex and the products' complex, by descents on the potential, whose saddle is like this one", "imaginary_mode_cm-1": "385i", "enthalpy_over_the_free_reactants_at_298_K_kJ_mol": {"ωB97M-V": 48.1, "PW6B95-D3(BJ)": 43.1, "PBE0-D3(BJ)": 49.8, "r²SCAN-D4": 41.7, "range": "8.1 kJ/mol, 18% of their mean size", "signs": "agree"}, "of_which_zero_point_kJ_mol": -0.4, "entropy_at_298_K_J_mol_K": -200.4, "parting": ["W–F 2.21 Å, order 0.47", "H–O 1.28 Å, order 0.33"], "forming": ["W–O 2.00 Å, order 0.81", "H–F 1.08 Å, order 0.60"], "charge_on_the_first_reactants_atoms_e": 0.0, "structure_Å": "W 0.00 0.00 0.00; F 1.29 0.91 -0.95; F -0.59 -0.02 -1.79; F -0.98 1.49 0.41; F 0.80 -1.64 -0.13; F 1.20 0.46 1.33; F -0.73 -0.76 1.95; O -1.74 -0.99 0.04; H -1.53 -1.08 1.30; Si -3.07 -1.09 -0.96; O -3.49 0.39 -1.42; Si -3.20 1.50 -2.61; H -2.16 2.45 -2.15; H -4.47 2.23 -2.85; H -2.76 0.81 -3.84; O -4.23 -1.72 -0.04; Si -5.80 -1.34 0.31; H -5.84 -0.15 1.20; H -6.40 -2.51 0.99; H -6.54 -1.05 -0.94; O -2.74 -2.05 -2.19; Si -1.57 -2.61 -3.21; H -0.33 -2.88 -2.44; H -1.30 -1.61 -4.27; H -2.07 -3.86 -3.81"}], "lowest_complexes_found": [{"what": "the products' complex", "enthalpy_over_the_free_reactants_at_298_K_kJ_mol": {"ωB97M-V": -41.4, "PW6B95-D3(BJ)": -51.0, "PBE0-D3(BJ)": -44.1, "r²SCAN-D4": -37.1, "range": "13.9 kJ/mol, 32% of their mean size", "signs": "agree"}, "entropy_at_298_K_J_mol_K": -171.4, "parting": ["W–F 3.81 Å, order 0.03", "H–O 2.82 Å, order 0.00"], "forming": ["W–O 1.81 Å, order 1.33", "H–F 0.94 Å, order 0.92"], "charge_on_the_first_reactants_atoms_e": -0.06}]}], "rates": {"°C": [100, 200, 300, 400], "log10_rate_constant_cm3_per_molecule_and_s": {"ωB97M-V": [-23.7, -22.1, -21.1, -20.4], "PW6B95-D3(BJ)": [-22.9, -21.6, -20.7, -20.0], "PBE0-D3(BJ)": [-23.9, -22.3, -21.3, -20.5], "r²SCAN-D4": [-22.8, -21.4, -20.5, -19.9], "range": [1.1, 0.9, 0.8, 0.6]}, "ωB97M-V_log10_chance_per_collision": [-14.0, -12.5, -11.5, -10.8], "ωB97M-V_limited_at_300_°C_by": "a saddle", "ωB97M-V_tunnelling_factor_at_the_highest_saddle": [1.1, 1.1, 1.0, 1.0]}, "run_times": ["search over shapes, conformers and spins, with the learned potential OrbMol-v2, 4 runs (2 to 23 atoms): 12 to 193 s each on 4 vCPUs (AMD EPYC, Intel Xeon).", "ωB97X-D3(BJ) relaxations and vibrations, and single points in four functionals, in PySCF (7 atoms): 278 s on 8 vCPUs (AMD EPYC).", "ωB97X-D3(BJ) relaxations and vibrations, and single points in four functionals, in PySCF (18 atoms): 841 s on 16 vCPUs (AMD EPYC).", "ωB97X-D3(BJ) relaxations and vibrations, and single points in four functionals, in PySCF (23 atoms): 5,251 s on 32 vCPUs (AMD EPYC).", "ωB97X-D3(BJ) relaxations and vibrations, and single points in four functionals, in PySCF (2 atoms): 10 s on 4 vCPUs (AMD EPYC).", "search for a reaction's path, with the learned potential OrbMol-v2, 2 runs (25 atoms): 609 to 943 s each on 16 vCPUs (AMD EPYC, Intel Xeon).", "ωB97X-D3(BJ) saddle search and vibrations, and single points in four functionals, in PySCF (25 atoms): 3,209 s on 32 vCPUs (AMD EPYC).", "ωB97X-D3(BJ) relaxation of a complex, its vibrations, and single points in four functionals, in PySCF (25 atoms): 7,340 s on 32 vCPUs (AMD EPYC)."]}